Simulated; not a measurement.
{"series": "Local modes of an interstitial H paired with another defect, in silicon", "what_changes": "the partner, with the pair's charge", "about": "These values are gathered from the members' own records, and the series may have further members that aren't given here. A pair of members is compared in the methods that have both. The methods disagree on it if two put it in opposite orders, each by more than any stated margin, and it's otherwise too close to tell if one is within that margin. Signs are counted likewise. A percentage is null where the mean size is within the margin. Agreement between methods doesn't show that they're right.", "quantities": [{"quantity": "the harmonic wavenumber of the highest local vibrational mode of the defect's light atoms and their neighbours, in cm⁻¹", "methods_and_checks": ["Plane-wave PAW DFT in VASP, by finite displacements, in cells of 64 to 224 sites. Each method relaxes the defect itself, on one fixed lattice. A mode counts as local only outside the host's phonon bands, so a defect with none may still vibrate faster than one whose mode lies in a gap between them. Another method's value is for the mode that is highest in r²SCAN, though it may not be that method's own highest. It's r²SCAN's value times their ratio, which may be from a smaller cell or fewer k-points. A small v is a vacancy. For modes of H, r²SCAN passed a check against 43 measured lines, mostly stretches, in Si, Ge, III–V and II–VI compounds and oxides. Taking the anharmonic fundamental where one is given, it was 3.3% off on average and 12% at worst, and its changes between defects in one host were 15% off, with the right sign in all 61 that were over 3%. Ten of those stretches have only a harmonic value, which was 5% too high on average. With the same anharmonic shifts, HSE06 was about 4% off (mostly too high), PBEsol 6% (mostly too low) and RPBE 3%."], "members": [{"member": "v_Si–H_i(+1)", "note": "In r²SCAN it lies 323% above the host's phonon bands. The light atom with the largest share is H (97%), which is nearest to Si at 1.48 Å.", "r²SCAN": 2196.0, "HSE06": 2198.0, "PBEsol": 2057.0, "RPBE": 2132.0}, {"member": "v_Si–H_i(-1)", "note": "In r²SCAN it lies 313% above the host's phonon bands. The light atom with the largest share is H (97%), which is nearest to Si at 1.48 Å. Its spin is undecided.", "r²SCAN": 2147.0, "HSE06": 2153.0, "PBEsol": 1985.0, "RPBE": 2072.0}, {"member": "v_Si–H_i(0)", "note": "In r²SCAN it lies 316% above the host's phonon bands. The light atom with the largest share is H (97%), which is nearest to Si at 1.48 Å.", "r²SCAN": 2160.0, "HSE06": 2167.0, "PBEsol": 2008.0, "RPBE": 2091.0}, {"member": "H_i–H_i(0)", "note": "In r²SCAN it lies 629% above the host's phonon bands. The light atom with the largest share is H (50%), which is nearest to H at 0.77 Å.", "r²SCAN": 3787.0, "HSE06": 3854.0, "PBEsol": 3453.0, "RPBE": 3680.0}, {"member": "B_Si–H_i(0)", "note": "In r²SCAN it lies 284% above the host's phonon bands. The light atom with the largest share is H (98%), which is nearest to B at 1.34 Å and Si at 1.61 Å.", "r²SCAN": 1996.0, "HSE06": 2042.0, "PBEsol": 1988.0, "RPBE": 1998.0}, {"member": "C_Si–H_i(+1)", "note": "In r²SCAN it lies 412% above the host's phonon bands. The light atom with the largest share is H (92%), which is nearest to C at 1.12 Å.", "r²SCAN": 2658.0, "HSE06": 2763.0, "PBEsol": 2611.0, "RPBE": 2654.0}, {"member": "C_Si–H_i(-1)", "note": "In r²SCAN it lies 332% above the host's phonon bands. The light atom with the largest share is H (92%), which is nearest to C at 1.14 Å.", "r²SCAN": 2243.0, "HSE06": 2376.0, "PBEsol": 2225.0, "RPBE": 2257.0}, {"member": "C_Si–H_i(0)", "note": "In r²SCAN it lies 390% above the host's phonon bands. The light atom with the largest share is H (92%), which is nearest to C at 1.12 Å.", "r²SCAN": 2544.0, "HSE06": 2658.0, "PBEsol": 2462.0, "RPBE": 2517.0}, {"member": "C_i–H_i(+1)", "note": "In r²SCAN it lies 469% above the host's phonon bands. The light atom with the largest share is H (93%), which is nearest to C at 1.10 Å.", "r²SCAN": 2956.0, "HSE06": 2966.0, "PBEsol": 2811.0, "RPBE": 2878.0}, {"member": "C_i–H_i(-1)", "note": "In r²SCAN it lies 464% above the host's phonon bands. The light atom with the largest share is H (93%), which is nearest to C at 1.10 Å.", "r²SCAN": 2926.0, "HSE06": 2939.0, "PBEsol": 2778.0, "RPBE": 2844.0}, {"member": "C_i–H_i(0)", "note": "In r²SCAN it lies 467% above the host's phonon bands. The light atom with the largest share is H (93%), which is nearest to C at 1.10 Å.", "r²SCAN": 2946.0, "HSE06": 2953.0, "PBEsol": 2802.0, "RPBE": 2867.0}, {"member": "H_i–N_i(0)", "note": "In r²SCAN it lies 551% above the host's phonon bands. The light atom with the largest share is H (94%), which is nearest to N at 1.02 Å. Its form may be metastable in r²SCAN.", "r²SCAN": 3381.0, "HSE06": 3420.0, "PBEsol": 3208.0, "RPBE": 3282.0}, {"member": "N_Si–H_i(0)", "note": "In r²SCAN it lies 336% above the host's phonon bands. The light atom with the largest share is H (97%), which is nearest to Si at 1.47 Å.", "r²SCAN": 2262.0, "HSE06": 2280.0, "PBEsol": 2096.0, "RPBE": 2205.0}, {"member": "H_i–O_i(+1)", "note": "In r²SCAN it lies 275% above the host's phonon bands. The light atom with the largest share is H (98%), which is nearest to Si at 1.58 Å and Si at 1.62 Å.", "r²SCAN": 1949.0, "HSE06": 1949.0, "PBEsol": 1800.0, "RPBE": 1848.0}, {"member": "H_i–O_i(-1)", "note": "In r²SCAN it lies 166% above the host's phonon bands. The light atom with the largest share is H (98%), which is nearest to Si at 1.63 Å.", "r²SCAN": 1379.0, "HSE06": 1351.0, "PBEsol": 1250.0, "RPBE": 1298.0}, {"member": "F_i–H_i(0)", "note": "In r²SCAN it lies 276% above the host's phonon bands. The light atom with the largest share is H (97%), which is nearest to Si at 1.52 Å.", "r²SCAN": 1952.0, "HSE06": 1947.0, "PBEsol": 1796.0, "RPBE": 1866.0}, {"member": "Al_Si–H_i(0)", "note": "In r²SCAN it lies 332% above the host's phonon bands. The light atom with the largest share is H (98%), which is nearest to Si at 1.51 Å and Al at 1.70 Å.", "r²SCAN": 2242.0, "HSE06": 2247.0, "PBEsol": 1967.0, "RPBE": 2098.0}, {"member": "S_Si–H_i(+1)", "note": "In r²SCAN it lies 281% above the host's phonon bands. The light atom with the largest share is H (97%), which is nearest to Si at 1.51 Å.", "r²SCAN": 1977.0, "HSE06": 1972.0, "PBEsol": 1806.0, "RPBE": 1870.0}, {"member": "Fe_i–H_i(+1)", "note": "In r²SCAN it lies 170% above the host's phonon bands. The light atom with the largest share is H (98%), which is nearest to Si at 1.64 Å and Si at 1.68 Å.", "r²SCAN": 1400.0, "HSE06": 1431.0, "PBEsol": 1269.0, "RPBE": 1308.0}, {"member": "Fe_i–H_i(+2)", "note": "In r²SCAN it lies 288% above the host's phonon bands. The light atom with the largest share is H (99%), which is nearest to Si at 1.59 Å and Si at 1.60 Å.", "r²SCAN": 2014.0, "HSE06": 2033.0, "PBEsol": 1904.0, "RPBE": 1952.0}, {"member": "Zn_Si–H_i(-1)", "note": "In r²SCAN it lies 327% above the host's phonon bands. The light atom with the largest share is H (98%), which is nearest to Si at 1.50 Å and Zn at 1.72 Å.", "r²SCAN": 2217.0, "HSE06": 2236.0, "PBEsol": 1864.0, "RPBE": 2059.0}, {"member": "Zn_Si–H_i(0)", "note": "In r²SCAN it lies 340% above the host's phonon bands. The light atom with the largest share is H (98%), which is nearest to Si at 1.49 Å and Zn at 1.72 Å. A small gap between its levels may soften it.", "r²SCAN": 2285.0, "HSE06": 2306.0, "PBEsol": 1927.0, "RPBE": 2142.0}, {"member": "Ga_Si–H_i(0)", "note": "In r²SCAN it lies 337% above the host's phonon bands. The light atom with the largest share is H (98%), which is nearest to Si at 1.50 Å and Ga at 1.71 Å.", "r²SCAN": 2268.0, "HSE06": 2262.0, "PBEsol": 2017.0, "RPBE": 2145.0}, {"member": "Ge_Si–H_i(+1)", "note": "In r²SCAN it lies 307% above the host's phonon bands. The light atom with the largest share is H (99%), which is nearest to Si at 1.56 Å and Ge at 1.66 Å. Its form may be metastable in r²SCAN.", "r²SCAN": 2115.0, "HSE06": 2112.0, "PBEsol": 1951.0, "RPBE": 2029.0}, {"member": "Ge_Si–H_i(-1)", "note": "In r²SCAN it lies 150% above the host's phonon bands. The light atom with the largest share is H (98%), which is nearest to Si at 1.64 Å.", "r²SCAN": 1299.0, "HSE06": 1274.0, "PBEsol": 1155.0, "RPBE": 1226.0}, {"member": "Se_Si–H_i(+1)", "note": "In r²SCAN it lies 279% above the host's phonon bands. The light atom with the largest share is H (97%), which is nearest to Si at 1.51 Å.", "r²SCAN": 1966.0, "HSE06": 1963.0, "PBEsol": 1790.0, "RPBE": 1857.0}, {"member": "Se_Si–H_i(0)", "note": "In r²SCAN it lies 275% above the host's phonon bands. The light atom with the largest share is H (97%), which is nearest to Si at 1.52 Å. A small gap between its levels may soften it.", "r²SCAN": 1946.0, "HSE06": 1936.0, "PBEsol": 1771.0, "RPBE": 1824.0}, {"member": "Pd_Si–H_i(+1)", "note": "In r²SCAN it lies 199% above the host's phonon bands. The light atom with the largest share is H (99%), which is nearest to Si at 1.63 Å and Pd at 1.70 Å.", "r²SCAN": 1550.0, "HSE06": 1590.0, "PBEsol": 1548.0, "RPBE": 1509.0}, {"member": "Pd_Si–H_i(-1)", "note": "In r²SCAN it lies 255% above the host's phonon bands. The light atom with the largest share is H (99%), which is nearest to Pd at 1.62 Å. Its form may be metastable in r²SCAN. Its spin is undecided.", "r²SCAN": 1844.0, "HSE06": 1878.0, "PBEsol": 1765.0, "RPBE": 1754.0}, {"member": "Pd_Si–H_i(0)", "note": "In r²SCAN it lies 220% above the host's phonon bands. The light atom with the largest share is H (99%), which is nearest to Pd at 1.67 Å and Si at 1.71 Å.", "r²SCAN": 1664.0, "HSE06": 1686.0, "PBEsol": 1658.0, "RPBE": 1608.0}, {"member": "Ag_Si–H_i(-1)", "note": "In r²SCAN it lies 240% above the host's phonon bands. The light atom with the largest share is H (97%), which is nearest to Si at 1.55 Å and Ag at 1.76 Å.", "r²SCAN": 1766.0, "HSE06": 1817.0, "RPBE": 1626.0}, {"member": "In_Si–H_i(0)", "note": "In r²SCAN it lies 337% above the host's phonon bands. The light atom with the largest share is H (98%), which is nearest to Si at 1.49 Å and In at 1.88 Å.", "r²SCAN": 2268.0, "HSE06": 2283.0, "PBEsol": 2053.0, "RPBE": 2175.0}, {"member": "Sn_Si–H_i(+1)", "note": "In r²SCAN it lies 315% above the host's phonon bands. The light atom with the largest share is H (98%), which is nearest to Si at 1.53 Å and Sn at 1.84 Å.", "r²SCAN": 2157.0, "HSE06": 2162.0, "PBEsol": 1959.0, "RPBE": 2061.0}, {"member": "Sn_Si–H_i(-1)", "note": "In r²SCAN it lies 168% above the host's phonon bands. The light atom with the largest share is H (98%), which is nearest to Si at 1.62 Å.", "r²SCAN": 1389.0, "HSE06": 1364.0, "PBEsol": 1255.0, "RPBE": 1318.0}, {"member": "Sb_Si–H_i(0)", "note": "In r²SCAN it lies 234% above the host's phonon bands. The light atom with the largest share is H (98%), which is nearest to Si at 1.56 Å.", "r²SCAN": 1733.0, "HSE06": 1734.0, "PBEsol": 1574.0, "RPBE": 1633.0}, {"member": "Te_Si–H_i(+1)", "note": "In r²SCAN it lies 275% above the host's phonon bands. The light atom with the largest share is H (97%), which is nearest to Si at 1.52 Å.", "r²SCAN": 1946.0, "HSE06": 1946.0, "PBEsol": 1776.0, "RPBE": 1843.0}, {"member": "Pt_Si–H_i(+1)", "note": "In r²SCAN it lies 241% above the host's phonon bands. The light atom with the largest share is H (100%), which is nearest to Pt at 1.68 Å and Si at 1.77 Å. Its form may be metastable in r²SCAN. It's sensitive to the cell's size.", "r²SCAN": 1769.0}, {"member": "Pt_Si–H_i(-1)", "note": "In r²SCAN it lies 287% above the host's phonon bands. The light atom with the largest share is H (100%), which is nearest to Pt at 1.61 Å. Its spin is undecided.", "r²SCAN": 2011.0, "HSE06": 2020.0, "PBEsol": 1878.0, "RPBE": 1882.0}, {"member": "Pt_Si–H_i(0)", "note": "In r²SCAN it lies 283% above the host's phonon bands. The light atom with the largest share is H (100%), which is nearest to Pt at 1.61 Å.", "r²SCAN": 1990.0, "HSE06": 1994.0, "PBEsol": 1872.0, "RPBE": 1874.0}, {"member": "Au_Si–H_i(+1)", "note": "In r²SCAN it lies 191% above the host's phonon bands. The light atom with the largest share is H (99%), which is nearest to Si at 1.66 Å and Au at 1.73 Å. A small gap between its levels may soften it.", "r²SCAN": 1512.0, "HSE06": 1529.0, "PBEsol": 1539.0, "RPBE": 1460.0}, {"member": "Au_Si–H_i(-1)", "note": "In r²SCAN it lies 270% above the host's phonon bands. The light atom with the largest share is H (100%), which is nearest to Au at 1.62 Å.", "r²SCAN": 1923.0, "HSE06": 1932.0, "PBEsol": 1781.0, "RPBE": 1785.0}, {"member": "Au_Si–H_i(-2)", "note": "In r²SCAN it lies 274% above the host's phonon bands. The light atom with the largest share is H (100%), which is nearest to Au at 1.62 Å.", "r²SCAN": 1940.0, "HSE06": 1956.0, "PBEsol": 1795.0, "RPBE": 1798.0}, {"member": "Au_Si–H_i(0)", "note": "In r²SCAN it lies 202% above the host's phonon bands. The light atom with the largest share is H (99%), which is nearest to Si at 1.69 Å and Au at 1.71 Å. Its spin is undecided.", "r²SCAN": 1567.0, "HSE06": 1586.0, "PBEsol": 1567.0, "RPBE": 1502.0}, {"member": "Bi_Si–H_i(0)", "note": "In r²SCAN it lies 253% above the host's phonon bands. The light atom with the largest share is H (97%), which is nearest to Si at 1.54 Å.", "r²SCAN": 1834.0, "HSE06": 1844.0, "PBEsol": 1687.0, "RPBE": 1756.0}]}]}